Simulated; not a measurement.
{"material": "P2/c InTaO₄(110) on Pbcn MgTe₂O₅(001)", "family": "junctions of semiconductors and insulators", "design": {"substrate": "MgTe2O5", "film": "InTaO4", "fit": 1}, "method": "One abrupt interface between two stoichiometric slabs in vacuum, at 0 K, with the film strained to the substrate. Indices are on the axes of each space group's standard setting. Each crystal was relaxed beforehand in r²SCAN+rVV10 in VASP. The learned potential PET-MAD ranked its faces and endings, and with D3 chose the arrangement, and but for magnetic metals and some other magnets set the film's thinning and inner displacements and each slab's far face, which DFT holds as they are. r²SCAN+rVV10 in our DFT code (PAW, 480 eV, dipole correction) relaxed up to 6 Å on each side of the interface, and the same atoms of each slab alone, for up to three pairs of endings. The values are those of the pair with the highest work of separation less the cost of its two cuts, which is the potential's less what the bare slabs gain in DFT. Band edges are those of the unstrained bulk crystals in HSE06, plus any spin–orbit shift from r²SCAN in VASP, lined up by the atoms' potentials in each slab's middle, and followed to the interface along any field there.", "check_against_measurements": {"summary": "The valence offsets were compared with published measurements on 103 pairs, whatever face was measured, and the conduction offsets on 40, many of them derived from measured gaps. They were 0.91 and 0.93 eV off (root mean square). Half of the valence offsets were within 0.38 eV, but 19 missed by over 1 eV, and the worst by 3.9 eV. Sorted afterwards, those with a face that is said to be made neutral by a partly filled plane, or with a warning of a field, did no better than predicting no change, and those with a gap of over 6 eV were about 1.2 eV off. The work and the dipole are unchecked. About a fifth of the library was added after this comparison: most of its magnets, ordered alloys and semimetals, every crystal of over 24 atoms, and those with Pr, Nd or a noble gas.", "properties": {"valence offset": {"bar": "missed, with a mean error in a change of 0.92 eV, against a bar of 0.35 and 1.76 for predicting no change", "least_change_taken_as_resolved": "0.95 eV"}, "conduction offset": {"bar": "missed, with a mean error in a change of 0.70 eV, against a bar of 0.35 and 1.42 for predicting no change", "least_change_taken_as_resolved": "0.95 eV"}}}, "warnings": ["Only those faces of MgTe₂O₅ that have small cells were tried, so it may have one of lower energy.", "Nothing tests how far the two crystals would react in time, or whether this interface could be grown. Other faces, endings or oxygen contents can give very different values."], "caution": "Some of these results are doubtful; see the notes after them.", "substrate": {"formula": "MgTe2O5", "space_group": "Pbcn", "lattice_lengths_A": [7.217, 10.587, 5.939], "face": "(001)", "cells_in_the_ending": 1, "outer_planes_before_relaxing": "Te₂O₂, O₂ at 1.1 Å, Mg₂O₂ at 1.5 Å, O₂ at 1.8 Å (the cut goes through a plane of Te₄O₂, and leaves it partly filled, with Te₂O₂)", "on_the_relaxed_bare_face": "each element's outermost atom lies at a depth of 0.0 Å for Te, 0.4 Å for O and 1.5 Å for Mg", "hse06_gap_eV": 3.27, "r2scan_rvv10_gap_without_spin_orbit_coupling_eV": 2.68, "spin_orbit_coupling_included": true, "bare_ionisation_energy_eV": 5.12, "bare_electron_affinity_eV": 1.85}, "film": {"formula": "InTaO4", "space_group": "P2/c", "lattice_lengths_A": [4.837, 5.782, 5.162], "face": "(110)", "cells_in_the_ending": 1, "outer_planes_before_relaxing": "InTaO₂, O₂ at 0.8 Å, O₂ at 2.0 Å, InTaO₂ at 2.7 Å", "on_the_relaxed_bare_face": "each element's outermost atom lies at a depth of 0.0 Å for O, 0.7 Å for In and 0.8 Å for Ta", "note": "The lattice lengths are the unstrained crystal's, and the bare levels the strained film's.", "hse06_gap_eV": 5.36, "r2scan_rvv10_gap_without_spin_orbit_coupling_eV": 4.31, "spin_orbit_coupling_included": true, "bare_ionisation_energy_eV": 8.38, "bare_electron_affinity_eV": 3.02}, "fit": "2 cells of InTaO₄(110) on 1 of MgTe₂O₅(001), with [1-10] along [100], in 76.4 Å² and 232 atoms; the film is strained by +2.6% and −4.3% in the plane and +1.0% along its normal", "values": {"valence_offset_eV": -2.31, "conduction_offset_eV": -0.22, "work_of_separation_J_per_m2": 0.78, "shortest_distance_across_A": 2.09, "interface_dipole_eV": 0.95, "alignment": "staggered (type II), with the lower conduction edge in InTaO₄ and the higher valence edge in MgTe₂O₅"}, "standard_errors": {}, "definitions": {"valence_offset_eV": "The film's valence edge less the substrate's.", "conduction_offset_eV": "The film's conduction edge less the substrate's.", "work_of_separation_J_per_m2": "The energy to part the interface into two relaxed slabs, with the film still strained.", "shortest_distance_across_A": "The shortest distance between an atom of the substrate and one of the film.", "interface_dipole_eV": "How far joining raises the film's levels against the substrate's, from where a common vacuum level puts them."}, "search": ["the learned potential PET-MAD, with D3's dispersion, relaxed 32 placings, and has a work of separation of 0.79 J/m² for this one", "MgTe₂O₅ ends, before relaxing and in one cell of its face, in Te₂O₂, O₂ at 1.1 Å, Mg₂O₂ at 1.5 Å, O₂ at 1.8 Å (the cut goes through a plane of Te₄O₂, and leaves it partly filled, with Te₂O₂)", "InTaO₄ ends, before relaxing and in one cell of its face, in InTaO₂, O₂ at 0.8 Å, O₂ at 2.0 Å, InTaO₂ at 2.7 Å"], "other_endings": [], "bonding": "shortest distance across 2.09 Å (O–Mg, the film's atom first); contacts within 1.17 times their covalent radii and 0.7 Å of both atoms' shortest: O–Mg 2.6 per nm² at 2.09–2.32 Å, In–O 3.9 per nm² at 2.11–2.38 Å", "structure": {"cell_A": [[7.217, 0.0, 0.0], [0.0, 10.587, 0.0], [0.0, 0.0, 53.76]], "symbols": "Te Te O O O O Mg Mg O O O O O O Te Te Te Te O O O O Mg Mg O O O O O O Te Te Te Te O O O O Mg Mg O O O O O O Te Te Te Te O O O O Mg Mg O O O O O O Te Te Te Te O O O O Mg Mg O O O O O O Te Te Te Te O O O O Mg Mg O O O O O O Te Te Te Te O O O O Mg Mg O O O O O O Te Te O O Ta In O O O O In Ta O O O O Ta In O O O O In Ta O O O O Ta In O O O O In Ta O O O O Ta In O O O O In Ta O O O O Ta In O O O O In Ta O O O O Ta In O O O O In Ta O O O O Ta In O O O O In Ta O O O O Ta In O O O O In Ta O O O O Ta In O O O O In Ta O O O O Ta In O O O O In Ta O O", "substrate_atoms": 112, "positions_from_the_learned_potential_A": [[4.75, 9.12, 6.82], [6.07, 3.82, 6.82], [6.33, 9.99, 7.16], [4.5, 4.7, 7.16], [4.92, 7.53, 7.81], [5.9, 2.23, 7.81], [0.07, 0.66, 8.36], [3.53, 5.96, 8.36], [0.08, 4.67, 8.04], [3.53, 9.96, 8.04], [1.46, 2.1, 8.57], [2.14, 7.39, 8.57], [2.52, 4.59, 9.4], [1.08, 9.88, 9.4], [0.97, 3.57, 9.58], [2.63, 8.86, 9.59], [6.29, 6.94, 9.68], [4.53, 1.65, 9.68], [4.69, 6.04, 10.01], [6.14, 0.74, 10.01], [5.9, 8.44, 10.75], [4.93, 3.15, 10.75], [0.02, 9.98, 11.17], [3.59, 4.69, 11.17], [0.02, 5.95, 11.13], [3.59, 0.65, 11.14], [2.18, 3.14, 11.56], [1.42, 8.43, 11.56], [1.07, 0.7, 12.34], [2.53, 5.99, 12.34], [2.65, 1.64, 12.6], [0.96, 6.93, 12.6], [4.57, 8.95, 12.67], [6.26, 3.65, 12.67], [6.14, 9.89, 12.93], [4.68, 4.6, 12.93], [4.99, 7.46, 13.73], [5.84, 2.17, 13.73], [0.0, 0.6, 14.12], [3.61, 5.89, 14.12], [0.0, 4.64, 14.12], [3.61, 9.94, 14.12], [1.38, 2.17, 14.52], [2.23, 7.46, 14.52], [2.53, 4.6, 15.31], [1.07, 9.89, 15.31], [0.96, 3.65, 15.57], [2.65, 8.95, 15.57], [6.26, 6.93, 15.64], [4.57, 1.64, 15.64], [4.68, 5.99, 15.9], [6.14, 0.7, 15.9], [5.84, 8.42, 16.7], [4.99, 3.13, 16.7], [0.0, 9.99, 17.09], [3.61, 4.7, 17.09], [0.0, 5.94, 17.09], [3.61, 0.65, 17.09], [2.23, 3.13, 17.49], [1.38, 8.42, 17.49], [1.07, 0.7, 18.28], [2.53, 5.99, 18.28], [2.65, 1.64, 18.54], [0.96, 6.93, 18.54], [4.57, 8.95, 18.61], [6.26, 3.65, 18.61], [6.14, 9.89, 18.87], [4.68, 4.6, 18.87], [4.99, 7.46, 19.67], [5.84, 2.17, 19.67], [0.0, 0.6, 20.06], [3.61, 5.89, 20.06], [0.0, 4.64, 20.06], [3.61, 9.94, 20.06], [1.38, 2.17, 20.46], [2.23, 7.46, 20.46], [2.53, 4.6, 21.25], [1.07, 9.89, 21.25], [0.96, 3.65, 21.51], [2.65, 8.95, 21.51], [6.26, 6.93, 21.58], [4.57, 1.64, 21.58], [4.64, 6.05, 21.87], [6.21, 0.79, 21.89], [5.89, 8.5, 22.55], [4.88, 3.24, 22.51], [0.09, 10.05, 23.06], [3.52, 4.76, 23.08], [7.2, 6.0, 23.07], [3.66, 0.73, 23.09], [2.21, 3.18, 23.5], [1.4, 8.45, 23.42], [1.16, 0.73, 24.31], [2.52, 6.07, 24.29], [2.72, 1.72, 24.59], [0.92, 7.0, 24.54], [4.7, 8.89, 24.48], [6.18, 3.62, 24.36], [6.28, 9.85, 24.81], [4.63, 4.57, 24.82], [5.07, 7.39, 25.49], [5.91, 2.2, 25.52], [7.17, 0.69, 25.99], [3.68, 6.0, 25.99], [0.16, 4.71, 25.59], [3.81, 9.94, 25.97], [1.45, 2.25, 26.55], [2.25, 7.54, 26.58], [2.29, 4.79, 27.32], [1.41, 10.16, 27.26], [0.64, 3.84, 27.24], [2.94, 9.08, 27.43], [5.91, 3.04, 46.88], [2.56, 3.61, 46.94], [4.26, 3.59, 46.13], [0.65, 3.23, 46.21], [4.68, 0.01, 45.72], [1.24, 1.36, 45.59], [3.98, 2.67, 44.54], [0.28, 4.31, 44.43], [4.76, 0.78, 43.81], [1.13, 0.72, 43.89], [2.83, 10.51, 43.61], [6.58, 1.73, 43.57], [1.57, 2.4, 42.81], [5.3, 4.24, 42.74], [6.98, 3.4, 42.5], [3.33, 3.45, 42.5], [0.65, 10.34, 42.0], [4.25, 1.6, 41.83], [6.81, 2.65, 40.79], [3.19, 4.44, 40.63], [0.52, 0.79, 40.13], [4.11, 0.81, 40.13], [5.79, 10.57, 39.9], [2.31, 1.8, 39.85], [4.5, 2.47, 39.04], [1.02, 4.29, 38.99], [2.7, 3.47, 38.76], [6.29, 3.49, 38.76], [3.62, 10.42, 38.26], [0.0, 1.63, 38.1], [2.56, 2.71, 37.05], [6.16, 4.51, 36.88], [3.49, 0.86, 36.39], [7.08, 0.88, 36.38], [1.55, 0.05, 36.15], [5.28, 1.87, 36.1], [0.26, 2.54, 35.3], [3.99, 4.36, 35.25], [5.67, 3.54, 35.01], [2.04, 3.55, 35.01], [6.59, 10.49, 34.51], [2.97, 1.7, 34.35], [5.52, 2.74, 33.32], [1.92, 4.59, 33.13], [6.45, 0.9, 32.65], [2.78, 0.96, 32.64], [4.46, 0.12, 32.38], [0.99, 1.96, 32.36], [3.19, 2.62, 31.57], [6.96, 4.46, 31.53], [1.44, 3.64, 31.28], [5.01, 3.59, 31.4], [2.2, 0.05, 30.63], [5.81, 1.74, 30.68], [1.23, 2.94, 29.57], [5.11, 4.32, 29.45], [1.63, 1.11, 28.71], [5.27, 0.86, 29.12], [6.72, 1.04, 27.99], [3.67, 1.38, 28.38], [5.91, 8.33, 46.88], [2.56, 8.9, 46.94], [4.26, 8.88, 46.13], [0.65, 8.52, 46.21], [4.68, 5.3, 45.72], [1.24, 6.65, 45.59], [3.98, 7.96, 44.54], [0.28, 9.6, 44.43], [4.76, 6.08, 43.81], [1.13, 6.01, 43.89], [2.83, 5.22, 43.61], [6.58, 7.02, 43.57], [1.57, 7.7, 42.81], [5.3, 9.54, 42.74], [6.98, 8.69, 42.5], [3.33, 8.74, 42.5], [0.65, 5.05, 42.0], [4.25, 6.89, 41.83], [6.81, 7.94, 40.79], [3.19, 9.73, 40.63], [0.52, 6.08, 40.13], [4.11, 6.1, 40.13], [5.79, 5.28, 39.9], [2.31, 7.1, 39.85], [4.5, 7.76, 39.04], [1.02, 9.58, 38.99], [2.7, 8.76, 38.76], [6.29, 8.78, 38.76], [3.62, 5.13, 38.26], [0.0, 6.92, 38.1], [2.56, 8.01, 37.05], [6.16, 9.8, 36.88], [3.49, 6.15, 36.39], [7.08, 6.17, 36.38], [1.55, 5.35, 36.15], [5.28, 7.16, 36.1], [0.26, 7.83, 35.3], [3.99, 9.65, 35.25], [5.67, 8.83, 35.01], [2.04, 8.85, 35.01], [6.59, 5.2, 34.51], [2.97, 6.99, 34.35], [5.53, 8.05, 33.32], [1.91, 9.87, 33.11], [6.47, 6.22, 32.68], [2.8, 6.27, 32.64], [4.49, 5.42, 32.41], [1.02, 7.24, 32.32], [3.22, 7.92, 31.58], [6.97, 9.71, 31.5], [1.46, 8.93, 31.21], [5.03, 8.88, 31.36], [2.32, 5.3, 30.68], [5.86, 7.03, 30.67], [1.46, 8.15, 29.52], [5.04, 9.65, 29.44], [2.06, 6.29, 28.79], [5.6, 6.04, 29.12], [0.0, 6.0, 28.23], [4.13, 6.63, 28.13]], "relaxed_positions_A": [[4.75, 9.12, 6.82], [6.07, 3.82, 6.82], [6.33, 9.99, 7.16], [4.5, 4.7, 7.16], [4.92, 7.53, 7.81], [5.9, 2.23, 7.81], [0.07, 0.66, 8.36], [3.53, 5.96, 8.36], [0.08, 4.67, 8.04], [3.53, 9.96, 8.04], [1.46, 2.1, 8.57], [2.14, 7.39, 8.57], [2.52, 4.59, 9.4], [1.08, 9.88, 9.4], [0.97, 3.57, 9.58], [2.63, 8.86, 9.59], [6.29, 6.94, 9.68], [4.53, 1.65, 9.68], [4.69, 6.04, 10.01], [6.14, 0.74, 10.01], [5.9, 8.44, 10.75], [4.93, 3.15, 10.75], [0.02, 9.98, 11.17], [3.59, 4.69, 11.17], [0.02, 5.95, 11.13], [3.59, 0.65, 11.14], [2.18, 3.14, 11.56], [1.42, 8.43, 11.56], [1.07, 0.7, 12.34], [2.53, 5.99, 12.34], [2.65, 1.64, 12.6], [0.96, 6.93, 12.6], [4.57, 8.95, 12.67], [6.26, 3.65, 12.67], [6.14, 9.89, 12.93], [4.68, 4.6, 12.93], [4.99, 7.46, 13.73], [5.84, 2.17, 13.73], [0.0, 0.6, 14.12], [3.61, 5.89, 14.12], [0.0, 4.64, 14.12], [3.61, 9.94, 14.12], [1.38, 2.17, 14.52], [2.23, 7.46, 14.52], [2.53, 4.6, 15.31], [1.07, 9.89, 15.31], [0.96, 3.65, 15.57], [2.65, 8.95, 15.57], [6.26, 6.93, 15.64], [4.57, 1.64, 15.64], [4.68, 5.99, 15.9], [6.14, 0.7, 15.9], [5.84, 8.42, 16.7], [4.99, 3.13, 16.7], [0.0, 9.99, 17.09], [3.61, 4.7, 17.09], [0.0, 5.94, 17.09], [3.61, 0.65, 17.09], [2.23, 3.13, 17.49], [1.38, 8.42, 17.49], [1.07, 0.7, 18.28], [2.53, 5.99, 18.28], [2.65, 1.64, 18.54], [0.96, 6.93, 18.54], [4.57, 8.95, 18.61], [6.26, 3.65, 18.61], [6.14, 9.89, 18.87], [4.68, 4.6, 18.87], [4.99, 7.46, 19.67], [5.84, 2.17, 19.67], [0.0, 0.6, 20.06], [3.61, 5.89, 20.06], [0.0, 4.64, 20.06], [3.61, 9.94, 20.06], [1.38, 2.17, 20.46], [2.23, 7.46, 20.46], [2.53, 4.6, 21.25], [1.07, 9.89, 21.25], [0.96, 3.65, 21.51], [2.65, 8.95, 21.51], [6.26, 6.93, 21.58], [4.57, 1.64, 21.58], [4.65, 6.05, 21.88], [6.2, 0.79, 21.89], [5.89, 8.48, 22.56], [4.89, 3.22, 22.52], [0.08, 10.05, 23.06], [3.53, 4.76, 23.07], [7.2, 6.0, 23.08], [3.66, 0.73, 23.11], [2.23, 3.16, 23.5], [1.39, 8.44, 23.44], [1.16, 0.74, 24.32], [2.51, 6.07, 24.3], [2.73, 1.7, 24.58], [0.9, 6.98, 24.53], [4.69, 8.89, 24.48], [6.18, 3.61, 24.37], [6.27, 9.84, 24.82], [4.64, 4.57, 24.82], [5.05, 7.4, 25.51], [5.9, 2.2, 25.52], [7.16, 0.69, 25.99], [3.68, 5.99, 25.99], [0.15, 4.68, 25.62], [3.79, 9.93, 25.96], [1.42, 2.25, 26.62], [2.24, 7.54, 26.63], [2.27, 4.77, 27.36], [1.42, 10.14, 27.28], [0.62, 3.85, 27.27], [2.95, 9.08, 27.44], [5.91, 3.04, 46.92], [2.55, 3.62, 46.98], [4.26, 3.6, 46.17], [0.64, 3.24, 46.26], [4.67, 0.02, 45.76], [1.23, 1.37, 45.64], [3.97, 2.68, 44.58], [0.28, 4.31, 44.47], [4.75, 0.79, 43.85], [1.13, 0.73, 43.93], [2.82, 10.52, 43.65], [6.57, 1.74, 43.61], [1.56, 2.41, 42.86], [5.29, 4.25, 42.78], [6.97, 3.4, 42.54], [3.32, 3.45, 42.54], [0.65, 10.35, 42.04], [4.24, 1.61, 41.87], [6.8, 2.65, 40.84], [3.18, 4.45, 40.67], [0.52, 0.8, 40.17], [4.1, 0.82, 40.17], [5.79, 10.58, 39.94], [2.3, 1.81, 39.89], [4.5, 2.48, 39.09], [1.01, 4.3, 39.03], [2.7, 3.48, 38.8], [6.28, 3.49, 38.8], [3.62, 10.43, 38.3], [-0.0, 1.64, 38.14], [2.56, 2.72, 37.09], [6.16, 4.52, 36.93], [3.49, 0.87, 36.43], [7.07, 0.88, 36.43], [1.54, 0.06, 36.19], [5.27, 1.88, 36.14], [0.25, 2.55, 35.34], [3.98, 4.37, 35.29], [5.67, 3.54, 35.05], [2.03, 3.56, 35.05], [6.59, 10.5, 34.55], [2.97, 1.7, 34.39], [5.52, 2.76, 33.37], [1.91, 4.6, 33.18], [6.44, 0.91, 32.67], [2.77, 0.97, 32.67], [4.46, 0.13, 32.43], [0.99, 1.98, 32.41], [3.2, 2.63, 31.61], [6.96, 4.47, 31.57], [1.44, 3.65, 31.31], [5.01, 3.61, 31.41], [2.2, 0.06, 30.69], [5.82, 1.75, 30.72], [1.22, 2.92, 29.62], [5.12, 4.34, 29.47], [1.63, 1.11, 28.7], [5.26, 0.89, 29.15], [6.71, 1.03, 28.01], [3.67, 1.42, 28.41], [5.91, 8.34, 46.92], [2.55, 8.91, 46.98], [4.26, 8.89, 46.17], [0.64, 8.53, 46.26], [4.67, 5.31, 45.76], [1.23, 6.66, 45.64], [3.97, 7.97, 44.58], [0.28, 9.61, 44.47], [4.75, 6.08, 43.85], [1.13, 6.02, 43.93], [2.82, 5.22, 43.65], [6.57, 7.03, 43.61], [1.56, 7.7, 42.86], [5.29, 9.54, 42.78], [6.97, 8.7, 42.54], [3.32, 8.75, 42.54], [0.65, 5.06, 42.04], [4.24, 6.9, 41.87], [6.8, 7.95, 40.84], [3.18, 9.74, 40.67], [0.52, 6.09, 40.17], [4.1, 6.11, 40.17], [5.79, 5.29, 39.94], [2.3, 7.1, 39.89], [4.5, 7.77, 39.09], [1.01, 9.59, 39.03], [2.7, 8.77, 38.8], [6.28, 8.79, 38.8], [3.62, 5.14, 38.3], [-0.0, 6.93, 38.14], [2.56, 8.01, 37.09], [6.16, 9.81, 36.93], [3.49, 6.16, 36.43], [7.07, 6.18, 36.43], [1.54, 5.35, 36.19], [5.27, 7.17, 36.14], [0.25, 7.84, 35.34], [3.98, 9.66, 35.29], [5.67, 8.84, 35.05], [2.03, 8.85, 35.05], [6.59, 5.2, 34.55], [2.97, 7.0, 34.39], [5.52, 8.06, 33.36], [1.9, 9.88, 33.16], [6.46, 6.23, 32.71], [2.79, 6.27, 32.67], [4.48, 5.43, 32.46], [1.01, 7.26, 32.38], [3.22, 7.93, 31.62], [6.96, 9.72, 31.54], [1.45, 8.94, 31.25], [5.03, 8.9, 31.39], [2.31, 5.31, 30.72], [5.86, 7.04, 30.71], [1.45, 8.15, 29.57], [5.03, 9.68, 29.46], [2.07, 6.3, 28.79], [5.6, 6.07, 29.15], [0.0, 6.02, 28.25], [4.14, 6.64, 28.17]], "largest_force_eV_per_A": 0.036}, "notes_on_the_results": {"warnings": ["MgTe₂O₅'s bare levels, and so the dipole, are those of its partly filled plane, and may be far from a real surface's. So may the line-up, where the crystals hardly bond.", "The joined cell has rearranged, moving an atom of O in InTaO₄ by 1.3 Å, and another search could end elsewhere."]}, "run_times": ["structure search with the learned potential PET-MAD and D3 (232 atoms): 694 s on 16 vCPUs (AMD EPYC).", "r²SCAN+rVV10 potentials and edges of a bulk crystal in our DFT code, 2 runs (12 to 32 atoms): 5 to 8 s each on 16 vCPUs (AMD EPYC).", "HSE06 band edges of a bulk crystal in our DFT code (32 atoms): 12 s on 60 vCPUs (AMD EPYC).", "HSE06 band edges of a bulk crystal in our DFT code (12 atoms): 8 s on 16 vCPUs (AMD EPYC).", "r²SCAN+rVV10 relaxation of a slab in our DFT code, 3 runs (112 to 232 atoms): 122 to 1,364 s each on 16 vCPUs (Intel Xeon).", "r²SCAN+rVV10 single point of a slab in our DFT code, 3 runs (112 to 232 atoms): 51 to 283 s each on 16 vCPUs (AMD EPYC, Intel Xeon)."]}